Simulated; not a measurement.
{"material": "P2₁/c MoO₂(010) on P4₂/mnm MgF₂(101)", "family": "metals on semiconductors and insulators", "design": {"substrate": "MgF2", "film": "MoO2", "fit": 1}, "method": "One abrupt interface between two stoichiometric slabs in vacuum, at 0 K, with the film strained to the substrate. Indices are on the axes of each space group's standard setting. Each crystal was relaxed beforehand in r²SCAN+rVV10 in VASP. The learned potential PET-MAD ranked its faces and endings, and with D3 chose the arrangement, and but for magnetic metals and some other magnets set the film's thinning and inner displacements and each slab's far face, which DFT holds as they are. r²SCAN+rVV10 in our DFT code (PAW, 480 eV, dipole correction) relaxed up to 6 Å on each side of the interface, and the same atoms of each slab alone, for up to three pairs of endings. The values are those of the pair with the highest work of separation less the cost of its two cuts, which is the potential's less what the bare slabs gain in DFT. Band edges are those of the unstrained bulk crystals in HSE06, plus any spin–orbit shift from r²SCAN in VASP, lined up by the atoms' potentials in each slab's middle, and followed to the interface along any field there.", "check_against_measurements": {"summary": "The barriers were compared with published measurements on 249 pairs, whatever face was measured and with a pair's two barriers related by its measured gap, and were 0.45 eV off for electrons and 0.53 for holes (root mean square), with the largest misses on wide gaps. Their differences between two substrates under one metal beat predicting none, though for electrons only narrowly without the gaps of over 5 eV, but those between two metals on one substrate didn't: they were 0.44 eV off against 0.38, though 70% of those measured at 0.2 eV or more had the right sign. The works were compared with those of 62 pairs, mostly from liquid drops on ceramics or glass and then raised by 28% (the median by which the solid metals' calculated surface energies exceed their liquids' measured surface tensions), and were 0.76 J/m² too high on average, most of all on nitrides, SiC and diamond, and their differences were worse than predicting none (1.04 against 0.54 J/m²). The dipole is unchecked. Where two metals' barriers were calculated to differ by 0.65 eV or more, the measured difference was typically a third of that, so a ranking of metals is the calculation's, and may not hold in real contacts. The 25 electron barriers that were calculated at 0.6 eV or less, with 1.5 eV or more for holes, were 0.5 eV too low on average. About a fifth of the library was added after this comparison: most of its magnets, ordered alloys and semimetals, every crystal of over 24 atoms, and those with Pr, Nd or a noble gas. Eleven electron barriers with those metals, seven of them Cr's, were then 0.77 eV off, or 0.43 without Cr on BN, which was 2.2 eV too low. Three more were stopped unfinished.", "properties": {"electron barrier": {"bar": "missed, with an error in a change of substrate of 0.63 eV, against a bar of 0.40 and 1.31 for predicting no change", "least_change_taken_as_resolved": "0.65 eV"}, "hole barrier": {"bar": "missed, with an error in a change of substrate of 0.80 eV, against a bar of 0.40 and 1.71 for predicting no change", "least_change_taken_as_resolved": "0.8 eV"}}, "failed": {"a barrier's change between two metals on one substrate": "an error of 0.44 eV, against a bar of 0.40 and 0.38 for predicting no change", "work of separation": "an error in a change of 1.04 J/m², against a bar of 0.45 and 0.54 for predicting no change"}}, "known_limit": "Against measurements of liquid metals on crystals with a gap, this method's works of separation did worse than predicting no change. They are those of ideal, clean faces, and can be many times the measured ones, above all on diamond, SiC and nitrides.", "warnings": ["MoO₂ is taken to have no magnetic order, and so has no spin here, whether or not r²SCAN would give it a moment.", "Nothing tests how far the two crystals would react in time, or whether this interface could be grown. Other faces, endings or oxygen contents can give very different values."], "caution": "Some of these results are doubtful; see the notes after them.", "substrate": {"formula": "MgF2", "space_group": "P4_2/mnm", "lattice_lengths_A": [4.586, 4.586, 3.027], "face": "(101)", "cells_in_the_ending": 1, "outer_planes_before_relaxing": "F₂, Mg₂ at 0.8 Å, F₂ at 1.5 Å, F₂ at 2.5 Å", "on_the_relaxed_bare_face": "each element's outermost atom lies at a depth of 0.0 Å for F and 0.8 Å for Mg", "hse06_gap_eV": 9.63, "r2scan_rvv10_gap_without_spin_orbit_coupling_eV": 8.14, "spin_orbit_coupling_included": false, "bare_ionisation_energy_eV": 10.65, "bare_electron_affinity_eV": 1.02}, "film": {"formula": "MoO2", "space_group": "P2_1/c", "lattice_lengths_A": [5.534, 4.865, 5.636], "face": "(010)", "cells_in_the_ending": 1, "outer_planes_before_relaxing": "O₂, Mo₂ at 1.1 Å, O₂ at 2.1 Å, O₂ at 2.5 Å", "on_the_relaxed_bare_face": "each element's outermost atom lies at a depth of 0.0 Å for O and 1.3 Å for Mo", "note": "The lattice lengths are the unstrained crystal's, and the bare levels the strained film's.", "bare_work_function_eV": 6.24}, "fit": "2 cells of MoO₂(010) on 2 of MgF₂(101), with [001] along [10-1], in 50.4 Å² and 156 atoms; the film is strained by −2.4% and −4.2% in the plane and +3.7% along its normal", "values": {"electron_barrier_eV": 3.93, "hole_barrier_eV": 5.7, "work_of_separation_J_per_m2": 1.81, "shortest_distance_across_A": 1.96, "interface_dipole_eV": 1.3}, "standard_errors": {}, "definitions": {"electron_barrier_eV": "The substrate's conduction edge less the Fermi level.", "hole_barrier_eV": "The Fermi level less the substrate's valence edge.", "work_of_separation_J_per_m2": "The energy to part the interface into two relaxed slabs, with the film still strained.", "shortest_distance_across_A": "The shortest distance between an atom of the substrate and one of the film.", "interface_dipole_eV": "How far joining raises the film's levels against the substrate's, from where a common vacuum level puts them."}, "search": ["the learned potential PET-MAD, with D3's dispersion, relaxed 32 placings, and has a work of separation of 1.53 J/m² for this one", "MgF₂ ends, before relaxing and in one cell of its face, in F₂, Mg₂ at 0.8 Å, F₂ at 1.5 Å, F₂ at 2.5 Å", "MoO₂ ends, before relaxing and in one cell of its face, in O₂, Mo₂ at 1.1 Å, O₂ at 2.1 Å, O₂ at 2.5 Å"], "other_endings": [], "bonding": "shortest distance across 1.96 Å (Mo–F, the film's atom first); contacts within 1.17 times their covalent radii and 0.7 Å of both atoms' shortest: Mo–F 7.9 per nm² at 1.96–2.27 Å, O–Mg 11.9 per nm² at 1.96–2.24 Å", "structure": {"cell_A": [[0.0, 5.495, 0.0], [-9.173, 0.0, 0.0], [0.0, 0.0, 46.08]], "symbols": "F F Mg Mg F F F F Mg Mg F F F F Mg Mg F F F F Mg Mg F F F F Mg Mg F F F F Mg Mg F F F F Mg Mg F F F F Mg Mg F F F F Mg Mg F F F F Mg Mg F F F F Mg Mg F F F F Mg Mg F F F F Mg Mg F F F F Mg Mg F F F F Mg Mg F F F F Mg Mg F F O O Mo Mo O O O O Mo Mo O O O O Mo Mo O O O O Mo Mo O O O O Mo Mo O O O O Mo Mo O O O O Mo Mo O O O O Mo Mo O O O O Mo Mo O O O O Mo Mo O O", "substrate_atoms": 96, "positions_from_the_learned_potential_A": [[-3.21, 5.0, 6.76], [-3.68, 2.26, 6.76], [-4.46, 0.72, 7.55], [-2.42, 3.47, 7.55], [-1.4, 1.84, 8.21], [-0.9, 4.58, 8.22], [-3.2, 3.35, 9.34], [-3.68, 0.6, 9.34], [-4.61, 4.5, 10.05], [-2.27, 1.75, 10.05], [-1.4, 0.16, 10.81], [-0.9, 2.9, 10.81], [-3.2, 1.68, 11.82], [-3.68, 4.43, 11.82], [-4.59, 2.84, 12.59], [-2.29, 0.09, 12.59], [-1.39, 4.0, 13.35], [-0.9, 1.25, 13.35], [-3.2, 0.01, 14.35], [-3.68, 2.76, 14.35], [-4.59, 1.17, 15.12], [-2.29, 3.92, 15.12], [-1.39, 2.33, 15.88], [-0.9, 5.08, 15.88], [-3.2, 3.84, 16.88], [-3.68, 1.1, 16.88], [-4.59, 5.0, 17.64], [-2.29, 2.25, 17.64], [-1.39, 0.66, 18.41], [-0.9, 3.41, 18.41], [-3.2, 2.18, 19.4], [-3.68, 4.92, 19.4], [-4.59, 3.33, 20.17], [-2.29, 0.59, 20.17], [-1.35, 4.53, 20.95], [-0.93, 1.76, 20.97], [-3.25, 0.49, 21.89], [-3.64, 3.23, 21.9], [-4.59, 1.69, 22.7], [-2.29, 4.44, 22.66], [-1.28, 2.93, 23.49], [-1.02, 0.18, 23.56], [-3.28, 4.29, 24.35], [-3.53, 1.52, 24.35], [-4.52, 0.01, 25.18], [-2.28, 2.8, 25.15], [-3.51, 2.85, 26.63], [-1.11, 4.06, 26.21], [-7.79, 5.0, 6.76], [-8.26, 2.26, 6.76], [-9.04, 0.72, 7.55], [-7.01, 3.47, 7.55], [-5.99, 1.84, 8.21], [-5.48, 4.58, 8.22], [-7.78, 3.35, 9.34], [-8.27, 0.6, 9.34], [-0.02, 4.5, 10.05], [-6.86, 1.75, 10.05], [-5.98, 0.16, 10.81], [-5.48, 2.9, 10.81], [-7.78, 1.68, 11.82], [-8.27, 4.43, 11.82], [0.0, 2.84, 12.59], [-6.88, 0.09, 12.59], [-5.97, 4.0, 13.35], [-5.49, 1.25, 13.35], [-7.78, 0.01, 14.35], [-8.27, 2.76, 14.35], [0.0, 1.17, 15.12], [-6.88, 3.92, 15.12], [-5.97, 2.33, 15.88], [-5.49, 5.08, 15.88], [-7.78, 3.84, 16.88], [-8.27, 1.1, 16.88], [0.0, 5.0, 17.64], [-6.88, 2.25, 17.64], [-5.97, 0.66, 18.41], [-5.49, 3.41, 18.41], [-7.78, 2.18, 19.4], [-8.27, 4.92, 19.4], [0.0, 3.33, 20.17], [-6.88, 0.59, 20.17], [-5.95, 4.51, 20.99], [-5.53, 1.78, 20.97], [-7.82, 0.48, 21.93], [-8.22, 3.23, 21.92], [-9.15, 1.67, 22.72], [-6.9, 4.42, 22.76], [-5.88, 2.9, 23.62], [-5.57, 0.16, 23.53], [-7.87, 4.3, 24.48], [-8.23, 1.55, 24.45], [-0.1, 0.04, 25.31], [-6.87, 2.67, 25.34], [-5.73, 1.27, 26.21], [-8.11, 0.2, 26.78], [-1.72, 2.33, 39.32], [-8.74, 3.99, 39.1], [-5.1, 0.06, 37.94], [-7.3, 4.33, 37.87], [-3.3, 5.33, 37.1], [-1.0, 1.09, 37.05], [-1.04, 3.9, 36.54], [-7.93, 5.41, 36.48], [-2.66, 4.34, 35.46], [-0.53, 5.49, 35.4], [-4.44, 4.43, 34.51], [-2.16, 0.45, 34.41], [-2.16, 3.18, 34.02], [-9.02, 4.42, 33.94], [-5.12, 0.0, 32.96], [-7.26, 4.37, 32.9], [-3.36, 5.44, 31.95], [-1.05, 1.18, 31.85], [-1.05, 3.93, 31.49], [-7.95, 5.44, 31.4], [-2.66, 4.36, 30.45], [-0.53, 5.49, 30.39], [-4.44, 4.42, 29.38], [-2.13, 0.41, 29.28], [-2.13, 3.18, 28.96], [-9.04, 4.39, 28.88], [-5.12, 5.49, 28.0], [-7.23, 4.36, 27.93], [-3.51, 0.12, 26.89], [-1.23, 1.49, 26.48], [-6.31, 5.08, 39.32], [-4.15, 1.24, 39.1], [-0.52, 2.8, 37.94], [-2.72, 1.58, 37.87], [-7.88, 2.59, 37.1], [-5.59, 3.84, 37.05], [-5.62, 1.15, 36.54], [-3.34, 2.66, 36.48], [-7.24, 1.59, 35.46], [-5.12, 2.75, 35.4], [-9.03, 1.68, 34.51], [-6.74, 3.2, 34.41], [-6.74, 0.43, 34.02], [-4.43, 1.67, 33.94], [-0.54, 2.75, 32.96], [-2.67, 1.62, 32.9], [-7.95, 2.69, 31.97], [-5.63, 3.93, 31.87], [-5.65, 1.19, 31.5], [-3.35, 2.69, 31.39], [-7.27, 1.63, 30.47], [-5.12, 2.74, 30.41], [-9.04, 1.67, 29.34], [-6.73, 3.2, 29.34], [-6.73, 0.45, 29.03], [-4.44, 1.68, 28.89], [-0.53, 2.74, 27.91], [-2.66, 1.58, 27.89], [-8.01, 2.88, 26.93], [-5.78, 4.22, 26.61]], "relaxed_positions_A": [[-3.21, 5.0, 6.76], [-3.68, 2.26, 6.76], [-4.46, 0.72, 7.55], [-2.42, 3.47, 7.55], [-1.4, 1.84, 8.21], [-0.9, 4.58, 8.22], [-3.2, 3.35, 9.34], [-3.68, 0.6, 9.34], [-4.61, 4.5, 10.05], [-2.27, 1.75, 10.05], [-1.4, 0.16, 10.81], [-0.9, 2.9, 10.81], [-3.2, 1.68, 11.82], [-3.68, 4.43, 11.82], [-4.59, 2.84, 12.59], [-2.29, 0.09, 12.59], [-1.39, 4.0, 13.35], [-0.9, 1.25, 13.35], [-3.2, 0.01, 14.35], [-3.68, 2.76, 14.35], [-4.59, 1.17, 15.12], [-2.29, 3.92, 15.12], [-1.39, 2.33, 15.88], [-0.9, 5.08, 15.88], [-3.2, 3.84, 16.88], [-3.68, 1.1, 16.88], [-4.59, 5.0, 17.64], [-2.29, 2.25, 17.64], [-1.39, 0.66, 18.41], [-0.9, 3.41, 18.41], [-3.2, 2.18, 19.4], [-3.68, 4.92, 19.4], [-4.59, 3.33, 20.17], [-2.29, 0.59, 20.17], [-1.35, 4.52, 20.95], [-0.92, 1.76, 20.96], [-3.25, 0.49, 21.89], [-3.64, 3.23, 21.9], [-4.59, 1.69, 22.71], [-2.29, 4.44, 22.67], [-1.29, 2.93, 23.49], [-1.02, 0.18, 23.56], [-3.29, 4.27, 24.35], [-3.54, 1.51, 24.36], [-4.53, -0.03, 25.2], [-2.27, 2.78, 25.16], [-3.5, 2.88, 26.64], [-1.12, 4.07, 26.22], [-7.79, 5.0, 6.76], [-8.26, 2.26, 6.76], [-9.04, 0.72, 7.55], [-7.01, 3.47, 7.55], [-5.99, 1.84, 8.21], [-5.48, 4.58, 8.22], [-7.78, 3.35, 9.34], [-8.27, 0.6, 9.34], [-0.02, 4.5, 10.05], [-6.86, 1.75, 10.05], [-5.98, 0.16, 10.81], [-5.48, 2.9, 10.81], [-7.78, 1.68, 11.82], [-8.27, 4.43, 11.82], [0.0, 2.84, 12.59], [-6.88, 0.09, 12.59], [-5.97, 4.0, 13.35], [-5.49, 1.25, 13.35], [-7.78, 0.01, 14.35], [-8.27, 2.76, 14.35], [0.0, 1.17, 15.12], [-6.88, 3.92, 15.12], [-5.97, 2.33, 15.88], [-5.49, 5.08, 15.88], [-7.78, 3.84, 16.88], [-8.27, 1.1, 16.88], [0.0, 5.0, 17.64], [-6.88, 2.25, 17.64], [-5.97, 0.66, 18.41], [-5.49, 3.41, 18.41], [-7.78, 2.18, 19.4], [-8.27, 4.92, 19.4], [0.0, 3.33, 20.17], [-6.88, 0.59, 20.17], [-5.95, 4.51, 20.98], [-5.53, 1.78, 20.97], [-7.82, 0.48, 21.92], [-8.22, 3.23, 21.92], [-9.15, 1.68, 22.72], [-6.91, 4.42, 22.77], [-5.89, 2.9, 23.62], [-5.56, 0.15, 23.54], [-7.89, 4.3, 24.49], [-8.21, 1.55, 24.44], [-0.11, 0.06, 25.32], [-6.86, 2.68, 25.36], [-5.72, 1.28, 26.21], [-8.09, 0.23, 26.79], [-1.73, 2.34, 39.31], [-8.74, 4.0, 39.09], [-5.11, 0.07, 37.93], [-7.3, 4.34, 37.87], [-3.3, 5.34, 37.09], [-1.0, 1.1, 37.05], [-1.04, 3.91, 36.53], [-7.93, 5.42, 36.48], [-2.66, 4.35, 35.45], [-0.53, 5.5, 35.39], [-4.45, 4.44, 34.5], [-2.16, 0.46, 34.4], [-2.16, 3.19, 34.01], [-9.02, 4.43, 33.93], [-5.12, 0.01, 32.96], [-7.26, 4.38, 32.9], [-3.36, 5.45, 31.96], [-1.05, 1.19, 31.86], [-1.05, 3.93, 31.49], [-7.95, 5.45, 31.4], [-2.65, 4.36, 30.43], [-0.54, 5.49, 30.38], [-4.44, 4.42, 29.41], [-2.14, 0.42, 29.29], [-2.13, 3.17, 28.99], [-9.05, 4.4, 28.87], [-5.12, 5.49, 27.99], [-7.22, 4.37, 27.91], [-3.49, 0.12, 26.89], [-1.22, 1.48, 26.45], [-6.31, 5.09, 39.31], [-4.15, 1.25, 39.09], [-0.52, 2.81, 37.93], [-2.72, 1.59, 37.87], [-7.88, 2.6, 37.09], [-5.59, 3.85, 37.05], [-5.63, 1.16, 36.53], [-3.34, 2.67, 36.48], [-7.25, 1.6, 35.45], [-5.12, 2.76, 35.39], [-9.03, 1.69, 34.5], [-6.75, 3.21, 34.4], [-6.74, 0.44, 34.01], [-4.44, 1.68, 33.93], [-0.54, 2.76, 32.96], [-2.67, 1.63, 32.9], [-7.95, 2.7, 31.98], [-5.64, 3.93, 31.87], [-5.65, 1.19, 31.5], [-3.36, 2.69, 31.4], [-7.26, 1.63, 30.44], [-5.13, 2.74, 30.4], [-9.03, 1.67, 29.37], [-6.74, 3.2, 29.33], [-6.72, 0.44, 29.05], [-4.46, 1.67, 28.88], [-0.53, 2.74, 27.91], [-2.65, 1.6, 27.88], [-8.01, 2.88, 26.93], [-5.77, 4.21, 26.57]], "largest_force_eV_per_A": 0.033}, "notes_on_the_results": {"warnings": ["The joined cell has rearranged, moving an atom of F in MgF₂ by 3.3 Å, and another search could end elsewhere.", "The crystals have begun to react or mix, and the values include that. These atoms have lost at least half of their shortest bonds to their own crystal, and are bonded to the other: 2 F of MgF₂ (from Mg to Mo)."]}, "run_times": ["structure search with the learned potential PET-MAD and D3 (156 atoms): 488 s on 16 vCPUs (AMD EPYC).", "r²SCAN+rVV10 potentials and edges of a bulk crystal in our DFT code (6 atoms): 3 s on 16 vCPUs (AMD EPYC).", "HSE06 band edges of a bulk crystal in our DFT code (6 atoms): 5 s on 16 vCPUs (Intel Xeon).", "r²SCAN+rVV10 relaxation of a slab in our DFT code, 3 runs (60 to 156 atoms): 51 to 592 s each on 16 vCPUs (AMD EPYC).", "r²SCAN+rVV10 single point of a slab in our DFT code, 3 runs (60 to 156 atoms): 62 to 238 s each on 16 vCPUs (AMD EPYC)."]}